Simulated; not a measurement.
{"formula": "Y2W2O7(TeO3)2", "space_group": "P-1", "property": "Bader charges", "method": {"name": "r²SCAN, with Bader's analysis of the density", "program": "our DFT code", "known_error": "In our tests on over 100 crystals, our DFT code's and VASP's mean charges of an element differed by 0.01 e in the median, and by about 0.3 e at most, in perchlorates, where our DFT code's match a calculation with all the electrons."}, "notes": ["Sites are numbered by element in the order of the structure's list, and are given only where an element's atoms differ by 0.05 e or more.", "A Bader charge is not an oxidation state: in a salt it's usually smaller, and in an alloy it also counts how the atoms share the space.", "Our own script averages the atoms' charges, and gives any maximum of the density on a bond between two like atoms of a non-metal or metalloid to those atoms.", "The values leave out spin–orbit coupling.", "The remaining notes are on the crystal's structure and ground state.", "In a wide-gap oxide of Ti, V, Nb, Ta, Mo or W, the gap in r²SCAN is typically 0 to 15% below the measured edge of absorption, by our tests."], "structure": {"cell": {"a": 6.509, "b": 6.869, "c": 11.413, "alpha": 90.39, "beta": 98.11, "gamma": 93.61}, "sites": [["Y", "2i", 0.1279, 0.382, 0.3622], ["Y", "2i", 0.2749, 0.8682, 0.8845], ["W", "2i", 0.2461, 0.8917, 0.187], ["W", "2i", 0.3845, 0.3642, 0.6996], ["Te", "2i", 0.2526, 0.3936, 0.0467], ["Te", "2i", 0.3346, 0.8138, 0.562], ["O", "2i", 0.0215, 0.0904, 0.8596], ["O", "2i", 0.075, 0.3286, 0.1575], ["O", "2i", 0.1204, 0.6457, 0.4894], ["O", "2i", 0.1437, 0.4437, 0.7218], ["O", "2i", 0.179, 0.8378, 0.687], ["O", "2i", 0.234, 0.6766, 0.0461], ["O", "2i", 0.2852, 0.0579, 0.3097], ["O", "2i", 0.2926, 0.6631, 0.2798], ["O", "2i", 0.3153, 0.2474, 0.559], ["O", "2i", 0.3477, 0.0512, 0.0685], ["O", "2i", 0.4182, 0.1556, 0.799], ["O", "2i", 0.483, 0.5831, 0.8568], ["O", "2i", 0.5003, 0.3965, 0.3755]], "relaxed_in": "r²SCAN", "starting_structure": "a guess, made by putting other elements into another crystal's structure, and relaxing or resizing it with learned potentials"}, "values": {"mean_charges_e": {"Y": 2.35, "W": 3.07, "Te": 2.4, "O": -1.2}, "charges_of_unlike_sites_e": {"O1": -1.08, "O2": -1.27, "O3": -1.27, "O4": -1.04, "O5": -1.28, "O6": -1.31, "O7": -1.1, "O8": -1.23, "O9": -1.09, "O10": -1.25, "O11": -1.19, "O12": -1.28, "O13": -1.25}, "mean_basin_volumes_Å3": {"Y": 12.3, "W": 9.2, "Te": 16.9, "O": 13.4}}, "ground_state": {"method": "r²SCAN", "program": "our DFT code", "energy_above_hull_meV_per_atom": 0, "magnetic_order": "none"}, "run_times": {"this_property": ["Our DFT code, r²SCAN single point with Bader charges (38 atoms, 80 k-points): 27 s on 16 vCPUs (AMD EPYC)."]}}